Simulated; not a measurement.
{"material": "P6₃mc GaN(10-10) on Pmn2₁ Cu₂HgSiSe₄(110)", "family": "junctions of semiconductors and insulators", "design": {"substrate": "Cu2HgSiSe4", "film": "GaN", "fit": 1}, "method": "One abrupt interface between two stoichiometric slabs in vacuum, at 0 K, with the film strained to the substrate. Indices are on the axes of each space group's standard setting. Each crystal was relaxed beforehand in r²SCAN+rVV10 in VASP. The learned potential PET-MAD ranked its faces and endings, and with D3 chose the arrangement, and but for magnetic metals and some other magnets set the film's thinning and inner displacements and each slab's far face, which DFT holds as they are. r²SCAN+rVV10 in our DFT code (PAW, 480 eV, dipole correction) relaxed up to 6 Å on each side of the interface, and the same atoms of each slab alone, for up to three pairs of endings. The values are those of the pair with the highest work of separation less the cost of its two cuts, which is the potential's less what the bare slabs gain in DFT. Band edges are those of the unstrained bulk crystals in HSE06, plus any spin–orbit shift from r²SCAN in VASP, lined up by the atoms' potentials in each slab's middle, and followed to the interface along any field there.", "check_against_measurements": {"summary": "The valence offsets were compared with published measurements on 103 pairs, whatever face was measured, and the conduction offsets on 40, many of them derived from measured gaps. They were 0.91 and 0.93 eV off (root mean square). Half of the valence offsets were within 0.38 eV, but 19 missed by over 1 eV, and the worst by 3.9 eV. Sorted afterwards, those with a face that is said to be made neutral by a partly filled plane, or with a warning of a field, did no better than predicting no change, and those with a gap of over 6 eV were about 1.2 eV off. The work and the dipole are unchecked. About a fifth of the library was added after this comparison: most of its magnets, ordered alloys and semimetals, every crystal of over 24 atoms, and those with Pr, Nd or a noble gas.", "properties": {"valence offset": {"bar": "missed, with a mean error in a change of 0.92 eV, against a bar of 0.35 and 1.76 for predicting no change", "least_change_taken_as_resolved": "0.95 eV"}, "conduction offset": {"bar": "missed, with a mean error in a change of 0.70 eV, against a bar of 0.35 and 1.42 for predicting no change", "least_change_taken_as_resolved": "0.95 eV"}}}, "warnings": ["Spin–orbit coupling may close or invert Cu₂HgSiSe₄'s gap, which these edges don't allow for, so they may be out by a few tenths of an eV.", "Nothing tests how far the two crystals would react in time, or whether this interface could be grown. Other faces, endings or oxygen contents can give very different values."], "substrate": {"formula": "Cu2HgSiSe4", "space_group": "Pmn2_1", "lattice_lengths_A": [8.003, 6.772, 6.574], "face": "(110)", "cells_in_the_ending": 1, "outer_planes_before_relaxing": "HgSe, CuSe at 0.4 Å, CuSe at 1.3 Å, SiSe at 1.8 Å", "on_the_relaxed_bare_face": "each element's outermost atom lies at a depth of 0.0 Å for Se, 0.7 Å for Hg, 1.1 Å for Cu and 1.7 Å for Si", "hse06_gap_eV": 1.04, "r2scan_rvv10_gap_without_spin_orbit_coupling_eV": 0.31, "spin_orbit_coupling_included": true, "bare_ionisation_energy_eV": 5.38, "bare_electron_affinity_eV": 4.34}, "film": {"formula": "GaN", "space_group": "P6_3mc", "lattice_lengths_A": [3.182, 3.182, 5.183], "face": "(10-10)", "cells_in_the_ending": 1, "outer_planes_before_relaxing": "GaN, GaN at 0.9 Å, GaN at 2.8 Å", "on_the_relaxed_bare_face": "each element's outermost atom lies at a depth of 0.0 Å for N and 0.2 Å for Ga", "note": "The lattice lengths are the unstrained crystal's, and the bare levels the strained film's.", "hse06_gap_eV": 3.2, "r2scan_rvv10_gap_without_spin_orbit_coupling_eV": 2.32, "spin_orbit_coupling_included": true, "bare_ionisation_energy_eV": 6.5, "bare_electron_affinity_eV": 3.3}, "fit": "4 cells of GaN(10-10) on 1 of Cu₂HgSiSe₄(110), with [1-210] along [001], in 68.9 Å² and 192 atoms; the film is strained by +3.3% and +1.1% in the plane and −1.4% along its normal", "values": {"valence_offset_eV": -0.95, "conduction_offset_eV": 1.21, "work_of_separation_J_per_m2": 0.67, "shortest_distance_across_A": 1.97, "interface_dipole_eV": 0.17, "alignment": "straddling (type I), with the lower conduction edge in Cu₂HgSiSe₄ and the higher valence edge in Cu₂HgSiSe₄"}, "standard_errors": {}, "definitions": {"valence_offset_eV": "The film's valence edge less the substrate's.", "conduction_offset_eV": "The film's conduction edge less the substrate's.", "work_of_separation_J_per_m2": "The energy to part the interface into two relaxed slabs, with the film still strained.", "shortest_distance_across_A": "The shortest distance between an atom of the substrate and one of the film.", "interface_dipole_eV": "How far joining raises the film's levels against the substrate's, from where a common vacuum level puts them."}, "search": ["the learned potential PET-MAD, with D3's dispersion, relaxed 32 placings, and has a work of separation of 0.65 J/m² for this one", "Cu₂HgSiSe₄ ends, before relaxing and in one cell of its face, in HgSe, CuSe at 0.4 Å, CuSe at 1.3 Å, SiSe at 1.8 Å", "GaN ends, before relaxing and in one cell of its face, in GaN, GaN at 0.9 Å, GaN at 2.8 Å"], "other_endings": [], "bonding": "shortest distance across 1.97 Å (N–Cu, the film's atom first); contacts within 1.17 times their covalent radii and 0.7 Å of both atoms' shortest: N–Cu 1.5 per nm² at 1.97 Å, N–Hg 1.5 per nm² at 2.21 Å, Ga–Cu 1.5 per nm² at 2.51 Å, Ga–Se 2.9 per nm² at 2.55 Å", "structure": {"cell_A": [[6.574, 0.0, 0.0], [0.0, 10.484, 0.0], [0.0, 0.0, 57.6]], "symbols": "Hg Se Cu Se Cu Se Si Se Se Si Se Cu Se Cu Se Hg Hg Se Cu Se Cu Se Si Se Se Si Se Cu Se Cu Se Hg Hg Se Cu Se Cu Se Si Se Se Si Se Cu Se Cu Se Hg Hg Se Cu Se Cu Se Si Se Se Si Se Cu Se Cu Se Hg Hg Se Cu Se Cu Se Si Se Se Si Se Cu Se Cu Se Hg Ga N Ga N Ga N Ga N Ga N Ga N Ga N Ga N Ga N Ga N Ga N Ga N Ga N Ga N Ga N Ga N Ga N Ga N Ga N Ga N Ga N Ga N Ga N Ga N Ga N Ga N Ga N Ga N Ga N Ga N Ga N Ga N Ga N Ga N Ga N Ga N Ga N Ga N Ga N Ga N Ga N Ga N Ga N Ga N Ga N Ga N Ga N Ga N Ga N Ga N Ga N Ga N Ga N Ga N Ga N Ga N", "substrate_atoms": 80, "positions_from_the_learned_potential_A": [[6.31, 10.17, 7.57], [3.85, 9.75, 6.91], [3.16, 1.23, 8.0], [0.99, 1.95, 7.43], [6.24, 6.21, 8.81], [4.08, 6.26, 8.01], [3.35, 8.3, 8.62], [1.03, 8.16, 8.7], [4.4, 2.77, 9.25], [0.1, 2.55, 9.44], [1.03, 4.6, 9.8], [3.46, 4.91, 9.85], [4.19, 9.03, 10.65], [0.02, 9.26, 10.58], [0.64, 1.05, 11.11], [3.31, 1.07, 11.05], [6.56, 5.49, 12.1], [3.91, 5.48, 12.11], [3.29, 7.77, 12.5], [0.91, 8.0, 12.52], [0.01, 1.87, 13.27], [4.2, 1.94, 13.49], [3.34, 4.05, 13.81], [1.05, 3.91, 13.98], [4.33, 8.8, 14.38], [0.05, 8.66, 14.55], [0.91, 0.29, 14.87], [3.29, 0.35, 15.09], [4.2, 4.71, 15.84], [0.01, 4.94, 15.86], [0.62, 7.23, 16.25], [3.28, 7.22, 16.26], [6.56, 1.12, 17.27], [3.91, 1.11, 17.28], [3.29, 3.39, 17.67], [0.91, 3.63, 17.69], [0.01, 7.98, 18.44], [4.2, 8.05, 18.66], [3.34, 10.15, 18.98], [1.05, 10.01, 19.15], [4.33, 4.43, 19.55], [0.05, 4.29, 19.72], [0.91, 6.4, 20.04], [3.29, 6.46, 20.26], [4.2, 0.33, 21.01], [0.01, 0.57, 21.03], [0.62, 2.85, 21.42], [3.28, 2.84, 21.43], [6.56, 7.23, 22.44], [3.91, 7.22, 22.45], [3.29, 9.5, 22.84], [0.91, 9.74, 22.86], [0.01, 3.61, 23.61], [4.2, 3.67, 23.83], [3.34, 5.78, 24.15], [1.05, 5.64, 24.32], [4.33, 0.06, 24.72], [0.05, 10.4, 24.89], [0.91, 2.02, 25.21], [3.29, 2.09, 25.43], [4.2, 6.44, 26.18], [0.01, 6.68, 26.2], [0.58, 9.0, 26.62], [3.18, 8.88, 26.41], [6.57, 2.69, 27.69], [3.91, 2.75, 27.69], [3.29, 5.11, 28.02], [0.89, 5.28, 27.92], [0.01, 9.89, 28.79], [4.18, 9.61, 28.79], [3.39, 1.19, 29.31], [1.14, 1.36, 29.8], [4.36, 5.99, 29.99], [0.16, 6.24, 29.87], [0.79, 8.3, 30.38], [3.07, 7.95, 30.06], [4.65, 1.53, 31.17], [0.71, 2.59, 31.81], [0.99, 5.0, 31.54], [4.04, 4.19, 31.77], [2.31, 3.85, 50.47], [2.31, 5.66, 50.69], [0.67, 6.3, 49.96], [0.67, 8.27, 49.91], [0.67, 3.72, 48.0], [0.67, 5.68, 48.03], [5.6, 6.31, 47.17], [5.6, 8.29, 47.19], [2.31, 3.71, 45.34], [2.31, 5.68, 45.32], [0.67, 6.33, 44.45], [0.66, 8.3, 44.46], [0.66, 3.71, 42.62], [0.67, 5.68, 42.6], [5.6, 6.33, 41.73], [5.6, 8.3, 41.75], [2.31, 3.71, 39.9], [2.31, 5.68, 39.89], [0.67, 6.33, 39.01], [0.66, 8.3, 39.03], [0.66, 3.7, 37.2], [0.67, 5.67, 37.17], [5.61, 6.36, 36.33], [5.59, 8.32, 36.32], [2.28, 3.72, 34.52], [2.3, 5.66, 34.48], [0.68, 6.42, 33.64], [0.67, 8.27, 33.72], [2.31, 9.1, 50.47], [2.31, 0.42, 50.69], [0.67, 1.06, 49.96], [0.67, 3.03, 49.91], [0.67, 8.97, 48.0], [0.67, 0.44, 48.03], [5.6, 1.07, 47.17], [5.6, 3.05, 47.19], [2.31, 8.95, 45.34], [2.31, 0.44, 45.32], [0.67, 1.09, 44.45], [0.66, 3.06, 44.46], [0.66, 8.95, 42.62], [0.67, 0.44, 42.6], [5.6, 1.09, 41.73], [5.6, 3.06, 41.75], [2.31, 8.95, 39.9], [2.31, 0.44, 39.89], [0.67, 1.09, 39.01], [0.66, 3.06, 39.03], [0.67, 8.94, 37.17], [0.67, 0.44, 37.15], [5.58, 1.08, 36.32], [5.59, 3.05, 36.34], [2.32, 8.9, 34.4], [2.36, 0.41, 34.4], [0.67, 1.07, 33.83], [0.66, 2.96, 33.72], [5.6, 3.85, 50.47], [5.6, 5.66, 50.69], [3.96, 6.3, 49.96], [3.95, 8.27, 49.91], [3.95, 3.72, 48.0], [3.95, 5.68, 48.03], [2.31, 6.31, 47.17], [2.31, 8.29, 47.19], [5.6, 3.71, 45.34], [5.6, 5.68, 45.32], [3.95, 6.33, 44.45], [3.95, 8.3, 44.46], [3.95, 3.71, 42.62], [3.95, 5.68, 42.6], [2.31, 6.33, 41.73], [2.31, 8.3, 41.75], [5.6, 3.71, 39.9], [5.6, 5.68, 39.89], [3.95, 6.33, 39.01], [3.95, 8.3, 39.03], [3.95, 3.71, 37.2], [3.96, 5.68, 37.16], [2.3, 6.36, 36.34], [2.32, 8.32, 36.33], [5.62, 3.71, 34.51], [5.61, 5.66, 34.46], [3.95, 6.46, 33.87], [3.95, 8.27, 33.64], [5.6, 9.1, 50.47], [5.6, 0.42, 50.69], [3.96, 1.06, 49.96], [3.95, 3.03, 49.91], [3.95, 8.97, 48.0], [3.95, 0.44, 48.03], [2.31, 1.07, 47.17], [2.31, 3.05, 47.19], [5.6, 8.95, 45.34], [5.6, 0.44, 45.32], [3.95, 1.09, 44.45], [3.95, 3.06, 44.46], [3.95, 8.95, 42.62], [3.95, 0.44, 42.6], [2.31, 1.09, 41.73], [2.31, 3.06, 41.75], [5.6, 8.95, 39.9], [5.6, 0.44, 39.89], [3.95, 1.09, 39.01], [3.95, 3.06, 39.03], [3.96, 8.94, 37.18], [3.95, 0.43, 37.17], [2.33, 1.08, 36.32], [2.31, 3.05, 36.34], [5.59, 8.9, 34.39], [5.56, 0.42, 34.42], [3.95, 1.18, 33.59], [3.94, 3.14, 33.7]], "relaxed_positions_A": [[6.31, 10.17, 7.57], [3.85, 9.75, 6.91], [3.16, 1.23, 8.0], [0.99, 1.95, 7.43], [6.24, 6.21, 8.81], [4.08, 6.26, 8.01], [3.35, 8.3, 8.62], [1.03, 8.16, 8.7], [4.4, 2.77, 9.25], [0.1, 2.55, 9.44], [1.03, 4.6, 9.8], [3.46, 4.91, 9.85], [4.19, 9.03, 10.65], [0.02, 9.26, 10.58], [0.64, 1.05, 11.11], [3.31, 1.07, 11.05], [6.56, 5.49, 12.1], [3.91, 5.48, 12.11], [3.29, 7.77, 12.5], [0.91, 8.0, 12.52], [0.01, 1.87, 13.27], [4.2, 1.94, 13.49], [3.34, 4.05, 13.81], [1.05, 3.91, 13.98], [4.33, 8.8, 14.38], [0.05, 8.66, 14.55], [0.91, 0.29, 14.87], [3.29, 0.35, 15.09], [4.2, 4.71, 15.84], [0.01, 4.94, 15.86], [0.62, 7.23, 16.25], [3.28, 7.22, 16.26], [6.56, 1.12, 17.27], [3.91, 1.11, 17.28], [3.29, 3.39, 17.67], [0.91, 3.63, 17.69], [0.01, 7.98, 18.44], [4.2, 8.05, 18.66], [3.34, 10.15, 18.98], [1.05, 10.01, 19.15], [4.33, 4.43, 19.55], [0.05, 4.29, 19.72], [0.91, 6.4, 20.04], [3.29, 6.46, 20.26], [4.2, 0.33, 21.01], [0.01, 0.57, 21.03], [0.62, 2.85, 21.42], [3.28, 2.84, 21.43], [6.56, 7.23, 22.44], [3.91, 7.22, 22.45], [3.29, 9.5, 22.84], [0.91, 9.74, 22.86], [0.01, 3.61, 23.61], [4.2, 3.67, 23.83], [3.34, 5.78, 24.15], [1.05, 5.64, 24.32], [4.33, 0.06, 24.72], [0.05, 10.4, 24.89], [0.91, 2.02, 25.21], [3.29, 2.09, 25.43], [4.2, 6.44, 26.18], [0.01, 6.68, 26.2], [0.57, 9.0, 26.62], [3.17, 8.89, 26.42], [6.59, 2.7, 27.68], [3.92, 2.77, 27.68], [3.3, 5.12, 28.03], [0.9, 5.3, 27.93], [0.01, 9.9, 28.77], [4.18, 9.63, 28.77], [3.37, 1.21, 29.3], [1.12, 1.37, 29.79], [4.35, 6.01, 30.01], [0.15, 6.25, 29.88], [0.78, 8.32, 30.36], [3.05, 7.97, 30.01], [4.64, 1.52, 31.17], [0.67, 2.6, 31.83], [0.98, 5.01, 31.54], [4.06, 4.18, 31.79], [2.32, 3.85, 50.48], [2.32, 5.66, 50.7], [0.68, 6.29, 49.97], [0.67, 8.27, 49.92], [0.67, 3.72, 48.01], [0.67, 5.68, 48.04], [5.6, 6.31, 47.18], [5.6, 8.29, 47.19], [2.32, 3.7, 45.35], [2.32, 5.68, 45.33], [0.67, 6.32, 44.46], [0.67, 8.3, 44.47], [0.67, 3.7, 42.63], [0.67, 5.68, 42.61], [5.6, 6.32, 41.74], [5.6, 8.3, 41.76], [2.32, 3.7, 39.91], [2.32, 5.68, 39.9], [0.67, 6.32, 39.02], [0.67, 8.3, 39.04], [0.67, 3.7, 37.21], [0.67, 5.67, 37.18], [5.62, 6.36, 36.33], [5.6, 8.31, 36.34], [2.29, 3.71, 34.53], [2.31, 5.66, 34.49], [0.68, 6.41, 33.65], [0.67, 8.27, 33.72], [2.32, 9.09, 50.48], [2.32, 0.41, 50.7], [0.68, 1.05, 49.97], [0.67, 3.02, 49.92], [0.67, 8.96, 48.01], [0.67, 0.44, 48.04], [5.6, 1.07, 47.18], [5.6, 3.05, 47.19], [2.32, 8.95, 45.35], [2.32, 0.44, 45.33], [0.67, 1.08, 44.46], [0.67, 3.06, 44.47], [0.67, 8.95, 42.63], [0.67, 0.44, 42.61], [5.6, 1.08, 41.74], [5.6, 3.06, 41.76], [2.32, 8.95, 39.91], [2.32, 0.44, 39.9], [0.67, 1.08, 39.02], [0.67, 3.06, 39.04], [0.67, 8.94, 37.18], [0.67, 0.44, 37.16], [5.59, 1.08, 36.32], [5.6, 3.05, 36.36], [2.32, 8.89, 34.39], [2.36, 0.41, 34.41], [0.67, 1.07, 33.82], [0.67, 2.95, 33.76], [5.6, 3.85, 50.48], [5.6, 5.66, 50.7], [3.96, 6.29, 49.97], [3.96, 8.27, 49.92], [3.96, 3.72, 48.01], [3.96, 5.68, 48.04], [2.32, 6.31, 47.18], [2.32, 8.29, 47.19], [5.6, 3.7, 45.35], [5.6, 5.68, 45.33], [3.96, 6.32, 44.46], [3.96, 8.3, 44.47], [3.96, 3.7, 42.63], [3.96, 5.68, 42.61], [2.32, 6.32, 41.74], [2.32, 8.3, 41.76], [5.6, 3.7, 39.91], [5.6, 5.68, 39.9], [3.96, 6.32, 39.02], [3.96, 8.3, 39.04], [3.96, 3.71, 37.2], [3.96, 5.68, 37.18], [2.31, 6.36, 36.34], [2.32, 8.32, 36.34], [5.62, 3.71, 34.52], [5.62, 5.66, 34.47], [3.96, 6.44, 33.86], [3.96, 8.25, 33.67], [5.6, 9.09, 50.48], [5.6, 0.41, 50.7], [3.96, 1.05, 49.97], [3.96, 3.02, 49.92], [3.96, 8.96, 48.01], [3.96, 0.44, 48.04], [2.32, 1.07, 47.18], [2.32, 3.05, 47.19], [5.6, 8.95, 45.35], [5.6, 0.44, 45.33], [3.96, 1.08, 44.46], [3.96, 3.06, 44.47], [3.96, 8.95, 42.63], [3.96, 0.44, 42.61], [2.32, 1.08, 41.74], [2.32, 3.06, 41.76], [5.6, 8.95, 39.91], [5.6, 0.44, 39.9], [3.96, 1.08, 39.02], [3.96, 3.06, 39.04], [3.96, 8.93, 37.19], [3.96, 0.43, 37.18], [2.33, 1.08, 36.32], [2.32, 3.04, 36.36], [5.6, 8.89, 34.39], [5.56, 0.41, 34.43], [3.96, 1.18, 33.6], [3.95, 3.13, 33.73]], "largest_force_eV_per_A": 0.053}, "run_times": ["structure search with the learned potential PET-MAD and D3 (192 atoms): 321 s on 16 vCPUs (Intel Xeon).", "r²SCAN+rVV10 potentials and edges of a bulk crystal in our DFT code, 2 runs (4 to 16 atoms): 6 to 11 s each on 16 vCPUs (AMD EPYC, Intel Xeon).", "HSE06 band edges of a bulk crystal in our DFT code, 2 runs (4 to 16 atoms): 9 to 12 s each on 16 vCPUs (AMD EPYC, Intel Xeon).", "r²SCAN+rVV10 relaxation of a slab in our DFT code, 3 runs (80 to 192 atoms): 111 to 1,243 s each on 16 vCPUs (AMD EPYC).", "r²SCAN+rVV10 single point of a slab in our DFT code, 3 runs (80 to 192 atoms): 50 to 421 s each on 16 vCPUs (AMD EPYC)."]}